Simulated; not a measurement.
{"formula": "ScAs3S6", "space_group": "P2_1/m", "property": "Seebeck coefficient against doping and temperature", "of": {"carriers": "electrons"}, "method": {"name": "Boltzmann equation at a constant relaxation time, on HSE06's bands with spin–orbit coupling, as our own script fitted them to its levels and r²SCAN's", "program": "The DFT code and BoltzTraP2 26.3.1", "known_error": "In our tests on 16 doped crystals with gaps under 1 eV in r²SCAN, it missed 66 measured coefficients by 20 μV/K in the median, and nine in ten by under 70. Our checks add no k-points between the lines that a note describes, so a value can occasionally be off by several times what they show, above all where many bands cross near an edge, as in a supercell."}, "notes": ["Each mass is that of one parabolic band with as many electrons and the same conductivity or Seebeck coefficient.", "While one sign of carrier conducts, the coefficient depends on how the relaxation time changes with energy, and not on its length. The second set of values has scattering in proportion to the density of states, which in doped crystals missed measurements by more, nearly always falling short, and sometimes had the wrong sign.", "The highest power factor is sought among the dopings of 10¹⁷ to 10²¹ per cm³ that give the coefficient the carriers' own sign, and leave the Fermi level within 0.5 eV of the gap.", "Doping only moves the Fermi level in the static crystal's bands, which is crude at 10²¹ per cm³. Phonon drag and polarons are left out, and whether the crystal can be so doped or so heated isn't calculated."], "caution": "Some of these results are doubtful; see the notes after them.", "values": {"net_doping_per_cm3": [1e+18, 1e+19, 1e+20, 1e+21], "seebeck_coefficient_microvolt_per_K": {"300 K": [-499, -303, -120, null], "600 K": [-572, -374, -180, null], "900 K": [-610, -414, -219, null]}, "seebeck_coefficient_with_scattering_by_density_of_states_microvolt_per_K": {"300 K": [-453, -261, -104, null], "600 K": [-543, -346, -158, null], "900 K": [null, null, -193, null]}, "seebeck_coefficient_by_axis_microvolt_per_K": {"best conducting": {"300 K": [-506, -310, -126, -21], "600 K": [-579, -381, -186, -38], "900 K": [-616, -420, -224, null]}, "second": {"300 K": [-473, -277, -93, null], "600 K": [-543, -345, -153, null], "900 K": [null, null, null, null]}, "third": {"300 K": [null, null, -87, null], "600 K": [null, null, null, null], "900 K": [null, null, null, null]}}, "conductivity_over_relaxation_time_1e18_per_ohm_m_s": {"300 K": [0.062, 0.61, 5.8, null], "600 K": [0.056, 0.56, 5.4, null], "900 K": [0.052, 0.52, 5.0, null]}, "conductivity_over_relaxation_time_by_axis_1e18_per_ohm_m_s": {"best conducting": {"300 K": [0.15, 1.5, 15, 110], "600 K": [0.14, 1.4, 14, 110], "900 K": [0.14, 1.4, 13, 100]}, "second": {"300 K": [0.02, 0.2, 1.6, null], "600 K": [0.015, 0.15, 1.3, null], "900 K": [null, null, null, null]}, "third": {"300 K": [null, null, 1.3, null], "600 K": [null, null, null, null], "900 K": [null, null, null, null]}}, "undoped_seebeck_coefficient_microvolt_per_K": {"600 K": null, "900 K": null}, "undoped_seebeck_coefficient_with_scattering_by_density_of_states_microvolt_per_K": {"600 K": null, "900 K": null}, "undoped_seebeck_coefficient_by_axis_microvolt_per_K": {"best conducting": {"600 K": null, "900 K": null}, "second": {"600 K": null, "900 K": null}, "third": {"600 K": null, "900 K": null}}, "undoped_conductivity_over_relaxation_time_1e18_per_ohm_m_s": {"600 K": null, "900 K": null}, "undoped_conductivity_over_relaxation_time_by_axis_1e18_per_ohm_m_s": {"best conducting": {"600 K": null, "900 K": null}, "second": {"600 K": null, "900 K": null}, "third": {"600 K": null, "900 K": null}}, "undoped_carriers_of_each_sign_per_cm3": {"600 K": 650000000000000.0, "900 K": 6.2e+16}, "fermi_level_above_the_conduction_band_bottom_eV": {"300 K": [-0.08, -0.02, 0.06, 0.38], "600 K": [-0.22, -0.1, 0.04, 0.37], "900 K": [-0.38, -0.2, 0.0, 0.36]}, "conductivity_mass_in_electron_masses": {"300 K": [0.46, 0.46, 0.48, null], "600 K": [0.5, 0.5, 0.52, null], "900 K": [0.54, 0.55, 0.56, null]}, "seebeck_mass_in_electron_masses": {"300 K": [1.0, 1.0, 0.97, null], "600 K": [0.92, 0.91, 0.87, null], "900 K": [0.84, 0.84, 0.81, null]}, "highest_power_factor_over_relaxation_time_1e10_W_per_m_K2_s": {"300 K": null, "600 K": null, "900 K": null}, "doping_at_that_power_factor_per_cm3": {"300 K": null, "600 K": null, "900 K": null}, "seebeck_coefficient_at_that_power_factor_microvolt_per_K": {"300 K": null, "600 K": null, "900 K": null}, "gap_of_these_bands_eV": 1.25}, "structure": {"cell": {"a": 10.921, "b": 3.531, "c": 11.407, "beta": 101.94}, "sites": [["Sc", "2e", 0.1827, 0.25, 0.0266], ["As", "2e", 0.3308, 0.25, 0.426], ["As", "2e", 0.6021, 0.25, 0.1546], ["As", "2e", 0.9607, 0.25, 0.72], ["S", "2e", 0.1191, 0.25, 0.4318], ["S", "2e", 0.2558, 0.25, 0.7905], ["S", "2e", 0.6226, 0.25, 0.4379], ["S", "2e", 0.6296, 0.25, 0.9642], ["S", "2e", 0.7835, 0.25, 0.7922], ["S", "2e", 0.9636, 0.25, 0.1042]], "relaxed_in": "r²SCAN+rVV10", "starting_structure": "a guess, made by putting other elements into a known structure and scaling its cell"}, "ground_state": {"method": "r²SCAN+rVV10", "program": "dft", "energy_above_hull_meV_per_atom": 63, "magnetic_order": "none"}, "notes_on_the_results": {"notes": ["The bands are r²SCAN's, corrected by a fit to HSE06's own levels at 36 k-points. Near the edges the fit misses a point that is left out of it by about 4 meV, on average.", "The bands have a gap of 1.25 eV, against a gap of 0.78 eV in r²SCAN with spin–orbit coupling.", "Within 0.3 eV of their bottom, the conduction bands have minima at a point near k = (0.19, 0, 0.22) (2 valleys) and at the zone-boundary point k = (0, 0, 0.5) (one valley, 0.16 eV higher). Here k is in the reciprocal axes of the conventional cell. Valleys with a barrier of under 15 meV between them count as one. Where two bands cross, the interpolation can make the crossing look like a valley.", "The sums count the calculated bands' states within 1.2 eV of the band edges, with BoltzTraP2's limit on the Fermi function's argument (fd._FD_XMAX) set to 60. For the second set, our script finds the mean squared velocity at each energy in bins of 0.005 meV, on up to eight randomly shifted k-meshes.", "BoltzTraP2 interpolated the bands from 1,418 k-points that symmetry leaves distinct, and misses further points near the edges by about 1 meV. The crystal's lattice planes lie up to 11.2 Å apart, so each k-point near a band edge was put on a line of 16 across the zone, at right angles to those planes. As a check, the sums were repeated with lines of half as many, and with a Fourier series that is smoother from one line to the next, each time with other random shifts. That changes the given tables of Seebeck coefficients and conductivities by 5% or less, with a coefficient's size taken as at least 86 μV/K and at most 500. Any that it changes by over 5%, or doesn't give, is null, as is an axis's coefficient wherever its conductivity is. So is any mass or power factor that rests on one, or itself changes by over 10%, or whose best doping isn't settled. The values along an axis are null wherever it conducts under 2% as well as the best, since the fit's errors of a few meV can exceed the bands' own dispersion along it.", "The undoped values hang on the gap, and the coefficient above all on the assumption that electrons and holes have the same relaxation time. At 600 and 900 K they hold only for a perfect crystal, since a real one's defects can outnumber so few carriers. At 300 K so few carriers cross the gap that they aren't given.", "The values without an axis are for grains of all orientations side by side. In so low a symmetry the axes are the conductivity's principal ones, which are found anew at each doping and temperature. It can conduct under 5% as well along the third as it does at best, so the coefficient there is of little use, and a few carriers of the other sign can set it.", "The remaining notes are on the crystal's structure and ground state.", "At its size, the gap in r²SCAN+rVV10 is typically 20 to 40% too narrow, by our tests, and can be under half the real one."]}, "run_times": {"this_property": ["r²SCAN single point (20 atoms, 24 k-points): 11 s on 4 vCPUs (AMD EPYC).", "r²SCAN single point (20 atoms, 96 k-points): 8 s on 16 vCPUs (AMD EPYC).", "r²SCAN single point with band energies, 3 runs (20 atoms, 56 k-points): from 7 s (bands at 12 k-points) to 19 s (bands at 111 k-points) on 16 vCPUs (AMD EPYC), summing to 34 s.", "r²SCAN+SOC single point with band energies, 8 runs (20 atoms, 40 k-points): from 17 s (bands at 6 k-points) to 72 s (bands at 72 k-points) on 16 vCPUs (AMD EPYC), summing to 6.0 min.", "Gaussian-process model of a hybrid's correction to the bands, 3 runs: 2 to 3 s each on 4 vCPUs, summing to 7 s.", "HSE06+SOC single point with band energies, 5 runs (20 atoms, 15 k-points, bands at 6 k-points, light settings): 74 to 88 s each on 32 vCPUs, summing to 6.5 min.", "r²SCAN+SOC single point with band energies, 15 runs (20 atoms, 40 k-points): from 58 s to 9.3 min (both of those: bands at 76 k-points) on 16 vCPUs (Intel Xeon), summing to 42 min.", "BoltzTraP2, band interpolation and Boltzmann transport, 3 runs (20 atoms, 14 bands): from 15 s (722 irreducible k-points) to 25 s (1,418 irreducible k-points) on 4 vCPUs (AMD EPYC), summing to 63 s.", "BoltzTraP2, band interpolation and search for valleys (20 atoms, 14 bands, 285 irreducible k-points): 2 s on 4 vCPUs (AMD EPYC).", "Together these used 17 vCPU-hours."]}}